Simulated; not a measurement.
{"material": "Pm-3m Ca₃BiN(110) on Pm-3m SrTiO₃(110)", "family": "junctions of semiconductors and insulators", "design": {"substrate": "SrTiO3", "film": "Ca3BiN", "fit": 1}, "method": "One abrupt interface between two stoichiometric slabs in vacuum, at 0 K, with the film strained to the substrate. Indices are on the axes of each space group's standard setting. Each crystal was relaxed beforehand in r²SCAN+rVV10 in VASP. The learned potential PET-MAD ranked its faces and endings, and with D3 chose the arrangement, and but for magnetic metals and some other magnets set the film's thinning and inner displacements and each slab's far face, which DFT holds as they are. r²SCAN+rVV10 in our DFT code (PAW, 480 eV, dipole correction) relaxed up to 6 Å on each side of the interface, and the same atoms of each slab alone, for up to three pairs of endings. The values are those of the pair with the highest work of separation less the cost of its two cuts, which is the potential's less what the bare slabs gain in DFT. Band edges are those of the unstrained bulk crystals in HSE06, plus any spin–orbit shift, lined up by the atoms' potentials in each slab's middle, and followed to the interface along any field there. The spin–orbit shifts of Ca₃BiN are HSE06's own, on that build. They're how far the whole zone's edges move, against the mean potential, when the coupling is turned on. The spin–orbit shifts of SrTiO₃ are from r²SCAN in VASP.", "check_against_measurements": {"summary": "The valence offsets were compared with published measurements on 103 pairs, whatever face was measured, and the conduction offsets on 40, many of them derived from measured gaps. They were 0.91 and 0.93 eV off (root mean square). Half of the valence offsets were within 0.38 eV, but 19 missed by over 1 eV, and the worst by 3.9 eV. Sorted afterwards, those with a face that is said to be made neutral by a partly filled plane, or with a warning of a field, did no better than predicting no change, and those with a gap of over 6 eV were about 1.2 eV off. The work and the dipole are unchecked. About a fifth of the library was added after this comparison: most of its magnets, ordered alloys and semimetals, every crystal of over 24 atoms, and those with Pr, Nd or a noble gas.", "properties": {"valence offset": {"bar": "missed, with a mean error in a change of 0.92 eV, against a bar of 0.35 and 1.76 for predicting no change", "least_change_taken_as_resolved": "0.95 eV"}, "conduction offset": {"bar": "missed, with a mean error in a change of 0.70 eV, against a bar of 0.35 and 1.42 for predicting no change", "least_change_taken_as_resolved": "0.95 eV"}}}, "warnings": ["Nothing tests how far the two crystals would react in time, or whether this interface could be grown. Other faces, endings or oxygen contents can give very different values."], "caution": "Some of these results are doubtful; see the notes after them.", "substrate": {"formula": "SrTiO3", "space_group": "Pm-3m", "lattice_lengths_A": [3.902, 3.902, 3.902], "face": "(110)", "cells_in_the_ending": 1, "outer_planes_before_relaxing": "O, SrTiO at 1.4 Å, O₂ at 2.8 Å (the cut goes through a plane of O₂, and leaves it partly filled, with O)", "on_the_relaxed_bare_face": "each element's outermost atom lies at a depth of 0.0 Å for O, 1.0 Å for Ti and 1.0 Å for Sr", "hse06_gap_eV": 3.34, "r2scan_rvv10_gap_without_spin_orbit_coupling_eV": 2.27, "spin_orbit_coupling_included": true, "bare_ionisation_energy_eV": 7.16, "bare_electron_affinity_eV": 3.83}, "film": {"formula": "Ca3BiN", "space_group": "Pm-3m", "lattice_lengths_A": [4.877, 4.877, 4.877], "face": "(110)", "cells_in_the_ending": 1, "outer_planes_before_relaxing": "Ca, CaBiN at 1.7 Å (the cut goes through a plane of Ca₂, and leaves it partly filled, with Ca)", "on_the_relaxed_bare_face": "each element's outermost atom lies at a depth of 0.0 Å for Ca, 1.4 Å for N and 1.4 Å for Bi", "note": "The lattice lengths are the unstrained crystal's, and the bare levels the strained film's.", "hse06_gap_eV": 0.6, "r2scan_rvv10_gap_without_spin_orbit_coupling_eV": 0.7, "spin_orbit_coupling_included": true, "bare_ionisation_energy_eV": 1.53, "bare_electron_affinity_eV": 0.92}, "fit": "2 cells of Ca₃BiN(110) on 3 of SrTiO₃(110), with [1-10] along [1-11], in 64.6 Å² and 175 atoms; the film is strained by −2.0% and −2.0% in the plane and +1.0% along its normal", "values": {"valence_offset_eV": null, "conduction_offset_eV": null, "work_of_separation_J_per_m2": 0.87, "shortest_distance_across_A": 2.28, "interface_dipole_eV": null, "alignment": null}, "standard_errors": {"valence_offset_eV": null, "conduction_offset_eV": null, "interface_dipole_eV": null}, "definitions": {"valence_offset_eV": "The film's valence edge less the substrate's.", "conduction_offset_eV": "The film's conduction edge less the substrate's.", "work_of_separation_J_per_m2": "The energy to part the interface into two relaxed slabs, with the film still strained.", "shortest_distance_across_A": "The shortest distance between an atom of the substrate and one of the film.", "interface_dipole_eV": "How far joining raises the film's levels against the substrate's, from where a common vacuum level puts them.", "standard_errors": "Rough allowances for tied endings, a field in a slab, charge in r²SCAN's bands or a semimetal's gap on the k-mesh. They aren't statistical, and leave out the method's own error."}, "search": ["the learned potential PET-MAD, with D3's dispersion, relaxed 32 placings, and has a work of separation of 0.99 J/m² for this one", "SrTiO₃ ends, before relaxing and in one cell of its face, in O, SrTiO at 1.4 Å, O₂ at 2.8 Å (the cut goes through a plane of O₂, and leaves it partly filled, with O)", "Ca₃BiN ends, before relaxing and in one cell of its face, in Ca, CaBiN at 1.7 Å (the cut goes through a plane of Ca₂, and leaves it partly filled, with Ca)"], "other_endings": [], "bonding": "shortest distance across 2.28 Å (Ca–O, the film's atom first); contacts within 1.17 times their covalent radii and 0.7 Å of both atoms' shortest: Ca–O 7.7 per nm² at 2.28–2.56 Å", "structure": {"cell_A": [[3.902, 5.518, 0.0], [-7.804, 5.518, 0.0], [0.0, 0.0, 57.6]], "symbols": "O Sr Ti O O O Sr Ti O O O Sr Ti O O O Sr Ti O O O Sr Ti O O O Sr Ti O O O Sr Ti O O O Sr Ti O O O Sr Ti O O O Sr Ti O O O Sr Ti O O O Sr Ti O O O Sr Ti O O O Sr Ti O O O Sr Ti O O O Sr Ti O O O Sr Ti O O O Sr Ti O O O Sr Ti O O O Sr Ti O O O Sr Ti O O Ca Ca Bi N Ca Ca Ca Bi N Ca Ca Ca Bi N Ca Ca Ca Bi N Ca Ca Ca Bi N Ca Ca Ca Bi N Ca Ca Ca Bi N Ca Ca Ca Bi N Ca Ca Ca Bi N Ca Ca Ca Bi N Ca Ca Ca Bi N Ca Ca Ca Bi N Ca Ca Ca Bi N Ca Ca Ca Bi N Ca", "substrate_atoms": 105, "positions_from_the_learned_potential_A": [[-5.85, 4.44, 6.82], [-3.9, 5.59, 7.91], [-1.95, 8.55, 7.85], [-3.9, 8.12, 7.73], [-1.95, 6.72, 9.14], [-1.95, 9.48, 9.4], [-3.9, 8.31, 10.68], [-1.95, 5.58, 10.63], [-3.9, 5.5, 10.64], [-5.85, 4.14, 12.02], [-1.95, 6.9, 12.02], [-3.9, 5.52, 13.4], [-1.95, 8.28, 13.4], [-3.9, 8.28, 13.4], [-1.95, 6.9, 14.78], [-5.85, 4.14, 14.78], [-3.9, 8.28, 16.16], [-1.95, 5.52, 16.16], [-3.9, 5.52, 16.16], [-5.85, 4.14, 17.54], [-1.95, 6.9, 17.54], [-3.9, 5.52, 18.92], [-1.95, 8.28, 18.92], [-3.9, 8.28, 18.92], [-1.94, 6.95, 20.4], [-5.85, 4.19, 20.28], [-3.9, 8.29, 21.62], [-1.93, 5.55, 21.65], [-3.9, 5.53, 21.72], [-1.86, 9.39, 22.88], [-1.89, 6.66, 23.26], [-3.83, 5.5, 24.22], [-1.93, 8.43, 24.39], [-3.86, 8.12, 24.45], [-5.72, 4.35, 25.48], [1.95, 4.44, 6.82], [0.0, 0.07, 7.91], [1.95, 3.03, 7.85], [0.0, 2.6, 7.73], [-5.85, 6.72, 9.14], [1.95, 3.96, 9.4], [0.0, 2.79, 10.68], [-5.85, 5.58, 10.63], [-3.9, 11.02, 10.64], [1.95, 4.14, 12.02], [-5.85, 6.9, 12.02], [0.0, 0.0, 13.4], [1.95, 2.76, 13.4], [0.0, 2.76, 13.4], [-5.85, 6.9, 14.78], [1.95, 4.14, 14.78], [0.0, 2.76, 16.16], [-5.85, 5.52, 16.16], [0.0, 0.0, 16.16], [1.95, 4.14, 17.54], [-5.85, 6.9, 17.54], [0.0, 0.0, 18.92], [1.95, 2.76, 18.92], [0.0, 2.76, 18.92], [-5.89, 6.93, 20.43], [1.96, 4.14, 20.33], [-0.0, 2.76, 21.6], [-5.88, 5.52, 21.68], [-3.91, 10.94, 21.77], [1.84, 3.94, 23.07], [-5.91, 6.61, 23.35], [-3.96, 10.92, 24.73], [1.92, 2.75, 24.42], [-0.1, 2.43, 24.71], [1.89, 3.79, 25.89], [-1.95, 4.44, 6.82], [0.0, 5.59, 7.91], [-1.95, 3.03, 7.85], [0.0, 8.12, 7.73], [1.95, 6.72, 9.14], [-1.95, 3.96, 9.4], [-3.9, 2.79, 10.68], [1.95, 5.58, 10.63], [0.0, 5.5, 10.64], [-1.95, 4.14, 12.02], [-1.95, 1.38, 12.02], [0.0, 5.52, 13.4], [-1.95, 2.76, 13.4], [-3.9, 2.76, 13.4], [-1.95, 1.38, 14.78], [-1.95, 4.14, 14.78], [-3.9, 2.76, 16.16], [1.95, 5.52, 16.16], [0.0, 5.52, 16.16], [-1.95, 4.14, 17.54], [-1.95, 1.38, 17.54], [0.0, 5.52, 18.92], [-1.95, 2.76, 18.92], [-3.9, 2.76, 18.92], [-1.93, 1.41, 20.42], [-1.96, 4.18, 20.28], [0.01, 8.27, 21.58], [1.97, 5.54, 21.71], [0.0, 5.47, 21.71], [-1.96, 3.91, 22.93], [1.96, 6.64, 23.3], [0.0, 5.48, 24.35], [-2.01, 2.87, 24.39], [0.02, 8.03, 24.56], [-1.89, 4.28, 25.59], [-0.71, 2.84, 50.78], [-5.37, 8.65, 49.47], [-7.39, 5.8, 49.38], [0.29, 4.24, 49.41], [1.4, 5.81, 47.82], [-0.56, 3.04, 47.56], [-7.43, 5.73, 45.95], [-5.45, 8.54, 45.93], [-1.58, 1.6, 45.93], [-0.6, 2.98, 44.23], [1.35, 5.74, 44.23], [-5.48, 8.5, 42.49], [-7.43, 5.74, 42.49], [0.38, 4.36, 42.49], [1.35, 5.74, 40.74], [-0.6, 2.98, 40.74], [-7.43, 5.74, 39.0], [-5.48, 8.5, 39.0], [-1.57, 1.6, 39.0], [-0.6, 2.98, 37.26], [1.35, 5.74, 37.26], [-5.48, 8.5, 35.52], [-7.43, 5.74, 35.52], [0.38, 4.36, 35.52], [1.35, 5.74, 33.78], [-0.6, 2.98, 33.78], [-7.44, 5.73, 32.03], [-5.46, 8.52, 32.13], [-1.56, 1.6, 32.14], [-0.52, 3.03, 30.39], [1.4, 5.75, 30.2], [-5.28, 8.71, 28.11], [-7.46, 5.88, 28.62], [0.32, 4.34, 28.69], [-0.45, 3.08, 27.04], [-4.61, 5.6, 50.78], [-1.47, 5.89, 49.47], [-3.48, 3.04, 49.38], [-3.61, 7.0, 49.41], [-2.5, 8.56, 47.82], [-4.46, 5.8, 47.56], [-3.53, 2.97, 45.95], [-1.55, 5.78, 45.93], [-5.48, 4.36, 45.93], [-4.5, 5.74, 44.23], [-2.55, 8.5, 44.23], [-1.57, 5.74, 42.49], [-3.53, 2.98, 42.49], [-3.53, 7.12, 42.49], [-2.55, 8.5, 40.74], [-4.5, 5.74, 40.74], [-3.53, 2.98, 39.0], [-1.57, 5.74, 39.0], [-5.48, 4.36, 39.0], [-4.5, 5.74, 37.26], [-2.55, 8.5, 37.26], [-1.57, 5.74, 35.52], [-3.53, 2.98, 35.52], [-3.53, 7.12, 35.52], [-2.55, 8.5, 33.78], [-4.5, 5.74, 33.78], [-3.53, 2.96, 32.03], [-1.57, 5.76, 32.13], [-5.49, 4.36, 32.09], [-4.48, 5.85, 30.43], [-2.54, 8.54, 30.15], [-1.52, 5.85, 28.44], [-3.4, 2.92, 28.78], [-3.63, 6.95, 28.52], [-4.76, 5.22, 27.38]], "relaxed_positions_A": [[-5.85, 4.44, 6.82], [-3.9, 5.59, 7.91], [-1.95, 8.55, 7.85], [-3.9, 8.12, 7.73], [-1.95, 6.72, 9.14], [-1.95, 9.48, 9.4], [-3.9, 8.31, 10.68], [-1.95, 5.58, 10.63], [-3.9, 5.5, 10.64], [-5.85, 4.14, 12.02], [-1.95, 6.9, 12.02], [-3.9, 5.52, 13.4], [-1.95, 8.28, 13.4], [-3.9, 8.28, 13.4], [-1.95, 6.9, 14.78], [-5.85, 4.14, 14.78], [-3.9, 8.28, 16.16], [-1.95, 5.52, 16.16], [-3.9, 5.52, 16.16], [-5.85, 4.14, 17.54], [-1.95, 6.9, 17.54], [-3.9, 5.52, 18.92], [-1.95, 8.28, 18.92], [-3.9, 8.28, 18.92], [-1.94, 6.96, 20.4], [-5.85, 4.2, 20.27], [-3.91, 8.28, 21.62], [-1.93, 5.56, 21.65], [-3.9, 5.54, 21.72], [-1.89, 9.4, 22.88], [-1.89, 6.66, 23.27], [-3.82, 5.49, 24.22], [-1.92, 8.43, 24.38], [-3.87, 8.12, 24.43], [-5.73, 4.36, 25.47], [1.95, 4.44, 6.82], [0.0, 0.07, 7.91], [1.95, 3.03, 7.85], [0.0, 2.6, 7.73], [-5.85, 6.72, 9.14], [1.95, 3.96, 9.4], [0.0, 2.79, 10.68], [-5.85, 5.58, 10.63], [-3.9, 11.02, 10.64], [1.95, 4.14, 12.02], [-5.85, 6.9, 12.02], [0.0, 0.0, 13.4], [1.95, 2.76, 13.4], [0.0, 2.76, 13.4], [-5.85, 6.9, 14.78], [1.95, 4.14, 14.78], [0.0, 2.76, 16.16], [-5.85, 5.52, 16.16], [0.0, 0.0, 16.16], [1.95, 4.14, 17.54], [-5.85, 6.9, 17.54], [0.0, 0.0, 18.92], [1.95, 2.76, 18.92], [0.0, 2.76, 18.92], [-5.88, 6.94, 20.42], [1.96, 4.14, 20.34], [-0.0, 2.75, 21.6], [-5.87, 5.52, 21.67], [-3.91, 10.96, 21.76], [1.84, 3.96, 23.11], [-5.9, 6.61, 23.35], [-3.95, 10.91, 24.55], [1.93, 2.73, 24.42], [-0.1, 2.41, 24.67], [1.85, 3.68, 25.95], [-1.95, 4.44, 6.82], [0.0, 5.59, 7.91], [-1.95, 3.03, 7.85], [0.0, 8.12, 7.73], [1.95, 6.72, 9.14], [-1.95, 3.96, 9.4], [-3.9, 2.79, 10.68], [1.95, 5.58, 10.63], [0.0, 5.5, 10.64], [-1.95, 4.14, 12.02], [-1.95, 1.38, 12.02], [0.0, 5.52, 13.4], [-1.95, 2.76, 13.4], [-3.9, 2.76, 13.4], [-1.95, 1.38, 14.78], [-1.95, 4.14, 14.78], [-3.9, 2.76, 16.16], [1.95, 5.52, 16.16], [0.0, 5.52, 16.16], [-1.95, 4.14, 17.54], [-1.95, 1.38, 17.54], [0.0, 5.52, 18.92], [-1.95, 2.76, 18.92], [-3.9, 2.76, 18.92], [-1.92, 1.41, 20.41], [-1.96, 4.18, 20.27], [0.01, 8.26, 21.59], [1.96, 5.54, 21.7], [0.01, 5.49, 21.69], [-1.94, 3.92, 22.92], [1.95, 6.66, 23.28], [0.01, 5.5, 24.36], [-1.99, 2.88, 24.37], [0.02, 8.08, 24.5], [-1.86, 4.27, 25.59], [-0.71, 2.81, 50.84], [-5.38, 8.62, 49.53], [-7.39, 5.78, 49.44], [0.28, 4.21, 49.47], [1.39, 5.78, 47.88], [-0.56, 3.02, 47.62], [-7.44, 5.71, 46.01], [-5.46, 8.51, 45.99], [-1.58, 1.57, 45.99], [-0.61, 2.95, 44.29], [1.34, 5.71, 44.29], [-5.48, 8.47, 42.55], [-7.43, 5.71, 42.55], [0.37, 4.33, 42.55], [1.34, 5.71, 40.8], [-0.61, 2.95, 40.8], [-7.43, 5.71, 39.06], [-5.48, 8.47, 39.06], [-1.58, 1.58, 39.06], [-0.61, 2.95, 37.32], [1.34, 5.71, 37.32], [-5.48, 8.47, 35.58], [-7.43, 5.71, 35.58], [0.37, 4.33, 35.58], [1.34, 5.71, 33.84], [-0.61, 2.95, 33.84], [-7.44, 5.71, 32.09], [-5.46, 8.5, 32.15], [-1.57, 1.57, 32.17], [-0.54, 2.99, 30.42], [1.39, 5.72, 30.25], [-5.28, 8.69, 28.15], [-7.46, 5.86, 28.68], [0.32, 4.31, 28.74], [-0.4, 3.06, 27.01], [-4.62, 5.57, 50.84], [-1.48, 5.86, 49.53], [-3.49, 3.02, 49.44], [-3.62, 6.97, 49.47], [-2.51, 8.54, 47.88], [-4.47, 5.78, 47.62], [-3.54, 2.95, 46.01], [-1.56, 5.75, 45.99], [-5.49, 4.33, 45.99], [-4.51, 5.71, 44.29], [-2.56, 8.47, 44.29], [-1.58, 5.71, 42.55], [-3.53, 2.95, 42.55], [-3.53, 7.09, 42.55], [-2.56, 8.47, 40.8], [-4.51, 5.71, 40.8], [-3.53, 2.95, 39.06], [-1.58, 5.71, 39.06], [-5.48, 4.33, 39.06], [-4.51, 5.71, 37.32], [-2.56, 8.47, 37.32], [-1.58, 5.71, 35.58], [-3.53, 2.95, 35.58], [-3.53, 7.09, 35.58], [-2.56, 8.47, 33.84], [-4.51, 5.71, 33.84], [-3.53, 2.94, 32.06], [-1.58, 5.73, 32.13], [-5.5, 4.33, 32.12], [-4.5, 5.82, 30.46], [-2.54, 8.51, 30.2], [-1.55, 5.79, 28.48], [-3.41, 2.86, 28.77], [-3.65, 6.91, 28.58], [-4.8, 5.18, 27.38]], "largest_force_eV_per_A": 0.037}, "notes_on_the_results": {"warnings": ["The slab of SrTiO₃ carries a field. The values are less sure for that.", "SrTiO₃'s bare levels, and so the dipole, are those of its partly filled plane, and may be far from a real surface's. So may the line-up, where the crystals hardly bond.", "Ca₃BiN's bare levels, and so the dipole, are those of its partly filled plane, and may be far from a real surface's. So may the line-up, where the crystals hardly bond.", "The comparison with measurements had no search of the whole zone, and took every spin–orbit shift from r²SCAN, so it doesn't test how the edges of Ca₃BiN are found here."], "why_null": "Values of valence_offset_eV, conduction_offset_eV, interface_dipole_eV and alignment that aren't known to be sound are left out."}, "run_times": ["structure search with the learned potential PET-MAD and D3 (175 atoms): 379 s on 16 vCPUs (AMD EPYC).", "r²SCAN+rVV10 potentials and edges of a bulk crystal in our DFT code, 2 runs (5 atoms): 4 to 5 s each on 16 vCPUs (AMD EPYC).", "HSE06 band edges of a bulk crystal in our DFT code, 2 runs (5 atoms): 5 to 7 s each on 16 vCPUs (AMD EPYC, Intel Xeon).", "r²SCAN+rVV10 relaxation of a slab in our DFT code, 3 runs (70 to 175 atoms): 86 to 773 s each on 16 vCPUs (AMD EPYC, Intel Xeon).", "r²SCAN+rVV10 single point of a slab in our DFT code, 3 runs (70 to 175 atoms): 43 to 192 s each on 16 vCPUs (AMD EPYC).", "HSE06 band edges of SrTiO₃, at listed points and over the zone, in our DFT code (5 atoms): 12 s on 16 vCPUs (Intel Xeon).", "HSE06 band edges of Ca₃BiN, at listed points and over the zone, in our DFT code (5 atoms): 8 s on 16 vCPUs (AMD EPYC).", "HSE06 band edges of Ca₃BiN over the zone, without and with spin–orbit coupling, each started from r²SCAN, in our DFT code (5 atoms): 58 s on 16 vCPUs (Intel Xeon)."]}